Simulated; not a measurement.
{"series": "Ordered monolayers: R–NH₂ → RNH₂*; bare Cu(110); 4.46 molecules per nm²", "what_changes": "the tail", "about": "These values are gathered from the members' own records, and the series may have further members that aren't given here. A pair of members is compared in the methods that have both. The methods disagree on it if two put it in opposite orders, each by more than any stated margin, and it's otherwise too close to tell if one is within that margin. Signs are counted likewise. A percentage is null where the mean size is within the margin. Agreement between methods doesn't show that they're right.", "quantities": [{"quantity": "the energy of the equation, per molecule, in eV", "methods_and_checks": ["Plane-wave PAW DFT in VASP 6.6.1, at 0 K with no vibrations. rev-vdW-DF2 relaxed the structures, and r²SCAN+rVV10, optB88-vdW and BEEF-vdW are single points on those. This slab is thin: in single points with six more planes, two layers bound about 0.05 eV (2 to 5%) more weakly, and their changes of work function were up to 0.1 eV more negative, which is a third of the smaller. These calculations missed our marks against measured monolayers, as their changes of work function are off by 69 to 87%, mostly too negative, and their energies are unchecked. A second, harder search of 55 random layers found a packing over 0.1 eV lower for 3 of them, by up to 0.3 eV (16%). It moved their changes of work function, which depend strongly on the packing, by about 0.14 eV (12%) on average, and by up to 1.6 eV."], "members": [{"member": "R = butyl", "rev-vdW-DF2": -1.04, "r²SCAN+rVV10": -1.2, "optB88-vdW": -1.18, "BEEF-vdW": -0.7}, {"member": "R = phenyl", "rev-vdW-DF2": -0.97, "r²SCAN+rVV10": -1.15, "optB88-vdW": -1.13, "BEEF-vdW": -0.54}, {"member": "R = octyl", "rev-vdW-DF2": -1.36, "r²SCAN+rVV10": -1.52, "optB88-vdW": -1.64, "BEEF-vdW": -0.93}, {"member": "R = octadecyl", "rev-vdW-DF2": -2.25, "r²SCAN+rVV10": -2.41, "optB88-vdW": -2.88, "BEEF-vdW": -1.69}], "agreement": {"margin": 0.1, "all methods": {"on_each_member's_sign": {"agree": 4, "disagree": 0}, "on_each_pair's_order": {"agree": 5, "disagree": 0, "too_close_to_tell": 1}}, "r²SCAN+rVV10 against rev-vdW-DF2": {"on_each_member's_sign": {"agree": 4, "disagree": 0}, "on_each_pair's_order": {"agree": 5, "disagree": 0, "too_close_to_tell": 1}, "mean_difference": -0.165, "mean_absolute_difference_as_percent_of_the_mean_size": 11.7, "mean_absolute_difference_in_changes_between_members_as_percent_of_their_mean_size": 1.4}, "optB88-vdW against rev-vdW-DF2": {"on_each_member's_sign": {"agree": 4, "disagree": 0}, "on_each_pair's_order": {"agree": 5, "disagree": 0, "too_close_to_tell": 1}, "mean_difference": -0.302, "mean_absolute_difference_as_percent_of_the_mean_size": 21.5, "mean_absolute_difference_in_changes_between_members_as_percent_of_their_mean_size": 38.2}, "BEEF-vdW against rev-vdW-DF2": {"on_each_member's_sign": {"agree": 4, "disagree": 0}, "on_each_pair's_order": {"agree": 5, "disagree": 0, "too_close_to_tell": 1}, "mean_difference": 0.44, "mean_absolute_difference_as_percent_of_the_mean_size": 31.3, "mean_absolute_difference_in_changes_between_members_as_percent_of_their_mean_size": 15.9}}}, {"quantity": "the change of work function, in eV", "methods_and_checks": ["Plane-wave PAW DFT in VASP 6.6.1, at 0 K with no vibrations. rev-vdW-DF2 relaxed the structures, and r²SCAN+rVV10, optB88-vdW and BEEF-vdW are single points on those. This slab is thin: in single points with six more planes, two layers bound about 0.05 eV (2 to 5%) more weakly, and their changes of work function were up to 0.1 eV more negative, which is a third of the smaller. These calculations missed our marks against measured monolayers, as their changes of work function are off by 69 to 87%, mostly too negative, and their energies are unchecked. A second, harder search of 55 random layers found a packing over 0.1 eV lower for 3 of them, by up to 0.3 eV (16%). It moved their changes of work function, which depend strongly on the packing, by about 0.14 eV (12%) on average, and by up to 1.6 eV."], "members": [{"member": "R = butyl", "rev-vdW-DF2": -2.48, "r²SCAN+rVV10": -2.52, "optB88-vdW": -2.5, "BEEF-vdW": -2.41}, {"member": "R = phenyl", "rev-vdW-DF2": -1.74, "r²SCAN+rVV10": -1.77, "optB88-vdW": -1.72, "BEEF-vdW": -1.66}, {"member": "R = octyl", "rev-vdW-DF2": -2.56, "r²SCAN+rVV10": -2.61, "optB88-vdW": -2.52, "BEEF-vdW": -2.51}, {"member": "R = octadecyl", "rev-vdW-DF2": -2.52, "r²SCAN+rVV10": -2.56, "optB88-vdW": -2.53, "BEEF-vdW": -2.46}], "agreement": {"margin": 0.3, "all methods": {"on_each_member's_sign": {"agree": 4, "disagree": 0}, "on_each_pair's_order": {"agree": 3, "disagree": 0, "too_close_to_tell": 3}}, "r²SCAN+rVV10 against rev-vdW-DF2": {"on_each_member's_sign": {"agree": 4, "disagree": 0}, "on_each_pair's_order": {"agree": 3, "disagree": 0, "too_close_to_tell": 3}, "mean_difference": -0.04, "mean_absolute_difference_as_percent_of_the_mean_size": 1.7, "mean_absolute_difference_in_changes_between_members_as_percent_of_their_mean_size": 2.4}, "optB88-vdW against rev-vdW-DF2": {"on_each_member's_sign": {"agree": 4, "disagree": 0}, "on_each_pair's_order": {"agree": 3, "disagree": 0, "too_close_to_tell": 3}, "mean_difference": 0.0075, "mean_absolute_difference_as_percent_of_the_mean_size": 1.0, "mean_absolute_difference_in_changes_between_members_as_percent_of_their_mean_size": 8.4}, "BEEF-vdW against rev-vdW-DF2": {"on_each_member's_sign": {"agree": 4, "disagree": 0}, "on_each_pair's_order": {"agree": 3, "disagree": 0, "too_close_to_tell": 3}, "mean_difference": 0.065, "mean_absolute_difference_as_percent_of_the_mean_size": 2.8, "mean_absolute_difference_in_changes_between_members_as_percent_of_their_mean_size": 4.0}}}]}